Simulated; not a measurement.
{"material": "amorphous Si₆₄Al₃₆ oxynitride with 27% N", "family": "silicate, aluminate and oxynitride glasses", "design": {"Al": 36, "Mg": 0, "Sr": 0, "La": 0, "Y": 0, "Sc": 0, "Ta": 0, "Ti": 0, "nitrogen": 27}, "nominal_atomic_percent": {"Si": 24.58, "Al": 13.83, "O": 44.96, "N": 16.63}, "method": "One small cell of this glass, which a learned potential quenched from the melt. r²SCAN in the DFT code relaxed the atoms without spin, in a cell whose volume the potential had set, and HSE06 was run on the result. A gap lies between a cell's highest filled and lowest empty levels at Γ, so tail and defect states count. The formation energy is from the elements' crystals and O₂ and N₂ molecules, with no correction. The quench is many orders of magnitude faster than any real melt's, and the glass has no hydrogen or pores, so a deposited film may be denser or lighter. This composition may crystallise, unmix or lose nitrogen when it is really melted.", "check_against_measurements": "None of these values has been checked against measurements.", "atoms_in_the_cell": {"Al": 11, "N": 13, "O": 35, "Si": 19}, "shows_crystalline_order": false, "formation_energy_ev_per_atom": -2.389, "r2scan_gap_ev": 3.534, "hse06_gap_ev": 4.494, "relaxation": {"converged": true, "steps": 5, "energy_change_ev": -0.096, "largest_force_left_ev_per_angstrom": 0.065}, "structure_from_the_learned_potential": {"cubic_cell_side_angstrom": 9.915, "positions_angstrom": {"Al": [[8.188, 0.106, 5.172], [6.209, 6.406, 1.844], [7.036, 2.392, 6.257], [8.341, 2.221, 3.379], [3.404, 8.085, 4.096], [0.344, 2.741, 5.69], [2.06, 4.155, 7.998], [2.125, 2.475, 0.3], [8.031, 7.428, 0.068], [6.966, 5.194, 9.03], [9.553, 0.471, 8.952]], "N": [[7.072, 6.955, 8.545], [5.932, 9.333, 8.024], [1.043, 4.391, 9.559], [2.455, 7.705, 2.619], [6.102, 0.854, 0.457], [2.211, 3.091, 2.056], [6.344, 5.867, 3.612], [5.614, 2.157, 7.533], [2.246, 6.93, 0.001], [1.552, 7.462, 7.169], [4.575, 1.566, 2.199], [0.723, 5.571, 2.179], [8.62, 2.003, 5.234]], "O": [[8.306, 9.275, 9.738], [0.962, 9.342, 8.923], [7.635, 8.251, 4.257], [9.487, 9.135, 5.987], [5.561, 3.395, 0.292], [5.105, 8.321, 3.832], [6.194, 7.287, 6.085], [2.923, 5.107, 6.971], [9.792, 6.926, 9.616], [8.189, 3.919, 8.777], [2.079, 9.176, 5.023], [3.054, 1.636, 4.3], [9.455, 3.029, 2.365], [7.159, 8.016, 1.697], [4.413, 3.825, 3.574], [7.412, 5.724, 0.779], [0.452, 3.585, 7.295], [6.766, 3.004, 2.707], [6.499, 3.703, 5.261], [9.651, 8.136, 2.4], [5.52, 4.722, 8.166], [1.448, 1.506, 6.322], [8.098, 1.138, 8.162], [3.291, 3.18, 8.825], [6.515, 0.625, 5.714], [0.369, 2.021, 9.457], [4.566, 6.316, 1.322], [3.43, 6.89, 5.289], [3.887, 0.286, 6.408], [0.922, 3.809, 4.426], [0.64, 7.089, 4.595], [4.231, 8.783, 0.927], [8.215, 0.396, 3.15], [3.036, 0.982, 0.156], [4.253, 7.314, 7.787]], "Si": [[9.697, 3.489, 8.837], [0.855, 8.197, 5.772], [0.859, 3.888, 2.798], [7.009, 0.232, 9.069], [5.942, 4.235, 3.885], [0.981, 5.837, 0.5], [6.21, 7.341, 4.5], [1.228, 7.791, 8.827], [3.112, 6.676, 6.824], [0.913, 7.098, 2.982], [3.388, 7.412, 1.209], [5.368, 0.593, 6.946], [4.966, 3.3, 8.609], [5.904, 2.274, 1.411], [2.613, 0.767, 5.556], [4.363, 0.453, 0.874], [8.182, 8.702, 2.762], [5.864, 7.631, 7.651], [3.491, 2.566, 3.038]]}}, "structure_relaxed_by_dft": {"cubic_cell_side_angstrom": 9.915, "positions_angstrom": {"Al": [[8.179, 0.109, 5.186], [6.227, 6.377, 1.842], [7.027, 2.394, 6.263], [8.318, 2.225, 3.383], [3.426, 8.092, 4.094], [0.354, 2.748, 5.684], [2.062, 4.195, 7.993], [2.154, 2.493, 0.284], [8.036, 7.42, 0.059], [6.969, 5.196, 9.029], [9.543, 0.463, 8.964]], "N": [[7.085, 6.946, 8.541], [5.928, 9.333, 8.026], [1.037, 4.393, 9.555], [2.483, 7.676, 2.625], [6.096, 0.858, 0.456], [2.18, 3.069, 2.05], [6.303, 5.862, 3.614], [5.612, 2.151, 7.557], [2.235, 6.93, 0.023], [1.578, 7.484, 7.172], [4.542, 1.543, 2.189], [0.716, 5.572, 2.18], [8.621, 2.013, 5.234]], "O": [[8.283, 9.264, 9.714], [0.946, 9.326, 8.965], [7.646, 8.244, 4.273], [9.492, 9.137, 5.986], [5.533, 3.391, 0.31], [5.12, 8.341, 3.822], [6.177, 7.304, 6.085], [2.928, 5.12, 6.947], [9.79, 6.901, 9.588], [8.191, 3.915, 8.751], [2.08, 9.183, 4.995], [3.032, 1.638, 4.291], [9.42, 3.051, 2.374], [7.204, 7.987, 1.705], [4.388, 3.818, 3.557], [7.434, 5.695, 0.781], [0.467, 3.595, 7.289], [6.749, 3.005, 2.71], [6.458, 3.708, 5.283], [9.67, 8.151, 2.433], [5.53, 4.723, 8.166], [1.436, 1.496, 6.306], [8.106, 1.156, 8.173], [3.288, 3.222, 8.82], [6.511, 0.64, 5.733], [0.367, 2.021, 9.455], [4.592, 6.318, 1.311], [3.471, 6.914, 5.297], [3.878, 0.283, 6.403], [0.943, 3.799, 4.413], [0.658, 7.081, 4.603], [4.232, 8.778, 0.897], [8.23, 0.391, 3.172], [3.067, 1.002, 0.091], [4.275, 7.287, 7.81]], "Si": [[9.698, 3.481, 8.823], [0.864, 8.202, 5.769], [0.842, 3.878, 2.795], [6.999, 0.249, 9.061], [5.909, 4.239, 3.909], [0.969, 5.833, 0.505], [6.203, 7.34, 4.505], [1.234, 7.784, 8.83], [3.14, 6.686, 6.822], [0.933, 7.097, 2.993], [3.414, 7.404, 1.204], [5.353, 0.595, 6.956], [4.966, 3.313, 8.623], [5.872, 2.27, 1.432], [2.604, 0.765, 5.544], [4.362, 0.45, 0.853], [8.19, 8.698, 2.783], [5.879, 7.628, 7.662], [3.47, 2.555, 3.027]]}}, "run_times": ["a learned potential's quench at 7 K/ps in LAMMPS, 4 melts to a run, 4 runs (401 atoms): 4,403 to 4,425 s each on 4 vCPUs (AMD EPYC).", "a learned potential's quench of 6 small cells in LAMMPS (78 atoms): 207 s on 4 vCPUs (AMD EPYC).", "r²SCAN relaxation, 6 runs (78 to 81 atoms): 16 to 38 s each on 16 vCPUs (AMD EPYC).", "r²SCAN single point, 6 runs (78 to 81 atoms): 5 to 12 s each on 16 vCPUs (AMD EPYC, Intel Xeon).", "HSE06 single point, 6 runs (78 to 81 atoms): 13 to 24 s each on 16 vCPUs (AMD EPYC, Intel Xeon)."]}